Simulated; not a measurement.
{"property": "binding of a point defect to a dislocation", "host": "W", "host_structure": "bcc", "dislocation": "1/2⟨111⟩ edge dislocation", "burgers_vector": "1/2⟨111⟩, 2.73 Å long", "line": "⟨112⟩", "glide_plane": "{110}", "defect": "Cr in place of W", "series": ["Substitutes for W, and its vacancy, at the 1/2⟨111⟩ edge dislocation in W, by defect", "Cr in place of W at the dislocations of W, by dislocation", "Substitutional Cr at the 1/2⟨111⟩ edge dislocation in bcc elements, by host"], "definition": "The defect's energy in the perfect crystal less that at its best place found at the core, each over the same cell without it, so that a positive value means attraction. The defect is defined by the atoms added and removed, and may take any shape.", "cell": "A periodic cell of 609 atoms, 7.7 Å long along the line, has two straight dislocations of opposite sign. Each lies 24 Å from the nearest other, and the cell was strained to cancel its mean normal stresses across the line, which leaves shear stresses of up to 0.2 GPa. One dislocation takes the defect.", "method": "Plane-wave PAW DFT in our DFT code, at 0 K, with no vibrations or spin–orbit coupling. Every run has a cutoff of 330 eV (the middle of its fade, and below the program's default for many elements), with our DFT code's larger frozen core for W, and Gaussian smearing of 0.25 eV. PBEsol relaxed the structures, at its own lattice. The values in r²SCAN and RPBE are single points on those, scaled to each one's own volume. Each supercell's energy follows our DFT code's search for lower electronic states, magnetic ones included. The reference is a perfect supercell of 216 atoms with the same length along the line. Forces are under 0.02 eV/Å, with the atoms over 11 Å across the line from the defect held, on a 1×1×2 k-mesh that is shifted by a quarter step. Half-shifted meshes of 2×2×8 and 3×3×8 in the two cells, run from the same moments with no new search, change PBEsol's binding by +0.01 eV, which is added to each method's value. They also decide between places within 0.08 eV.", "search": "At the core the learned potential PET-OMat made 48 relaxations, from unlike sites and from random leaps. DFT relaxed 6 structures: the lowest of those and some sites picked for their strain or bonding. The perfect crystal was searched likewise, with 1 in DFT.", "known_errors": "This kind of calculation narrowly missed its check against measurements. r²SCAN gave 9 of 13 bindings within a factor of 1.5 (median error 18%), while H in Al, N in Fe, O in Ta and Ag in Al were 36 to 70% too weak. Differences between like cases had 13 of 16 signs right, but a median error of 53%, where 50% was allowed. That covers only the hosts Al, Fe, Ni, Cu, Ag, Ta and W. In a test with embedded-atom potentials, this cell bound a vacancy 6% more strongly in W and 2% more strongly in Fe than a cell over twice as wide. In 5 DFT repeats, a line at least half as long again changed the binding by 0.015 eV (3%) on average. In 11 random cases, a search twice as wide and from another seed changed none by over 0.03 eV (3%). On nine bindings in Al, Cu, Mo and W, eight of them in smaller cells, r²SCAN in VASP differed by 0.012 eV (2%) on average, and by at most 0.035 eV (9%). On 27 in Al, Nb and Ta it differed by 0.029 eV (4%) on average, and most for Fe, whose moments differed too: by 0.12 eV (14%) in Ta, and by 0.23 eV in Nb, where our DFT code found no binding. In 58 tests of r²SCAN, PBEsol and RPBE on small cells, these settings gave forces within 0.5% of those at 600 eV with the default cores.", "binding_energy_eV": {"PBEsol": 0.94, "r²SCAN": 0.94, "RPBE": 0.85}, "agreement": "All find attraction. They span 0.09 eV, or 10% of their mean size.", "by_place": {"about": "PBEsol's binding at each unlike place that it relaxed, on the relaxations' mesh, plus the finer meshes' change of the best place's binding. So the other rows can be 0.1 eV off.", "columns": ["x from the core's middle (Å)", "y", "the clean site's volume (% over the crystal's)", "nearest atoms", "binding (eV)"], "rows": [[0.6, -0.7, -3.0, "9 W at 2.38–2.97 Å", 0.94], [-1.0, -0.7, -2.9, "9 W at 2.38–2.97 Å", 0.93], [-0.2, -0.8, -2.8, "9 W at 2.40–2.99 Å", 0.92], [-0.2, -2.9, -5.0, "14 W at 2.56–3.13 Å", 0.46], [-4.7, -14.0, -0.1, "14 W at 2.68–3.15 Å", 0.0, "between the dislocations"], [0.4, 1.8, 16.7, "9 W at 2.57–3.21 Å", -0.24]]}, "structures_in_PBEsol": {"about": "Of the main states. Atoms are given in Å from the guest, with z along the line, and at the core y normal to {110}. The crystal's nearest neighbours are 2.73 Å apart. A Löwdin charge depends on its basis, and suits only a comparison of the two places.", "clean_core": {"atoms_unlike_the_crystal's_by_common_neighbour_analysis_in_7.73_ang_of_line": {"other": 12}}, "at_the_core": {"ang_from_the_core's_middle": 1.0, "side": "the extra half-plane's (compressed)", "clean_site's_Voronoi_volume_percent_over_the_crystal's": -3.0, "nearest_atoms": "9 W at 2.38–2.97 Å", "ang_off_its_site": 0.1, "host_atoms_that_moved_over_0.3_bonds": 0, "Lowdin_charge_e": 0.29, "moment_added_to_the_cell_muB": 0.0, "atoms": ["Cr 0.00 0.00 0.00", "W -2.37 0.17 -0.09", "W 2.42 0.26 0.04", "W -0.81 -2.12 1.25", "W 0.91 -2.09 -1.29", "W -0.16 2.38 -1.24", "W -0.81 0.09 -2.60", "W 0.84 0.11 2.59", "W 0.87 2.44 1.30", "W -1.62 0.11 2.48", "W -1.69 -2.13 -1.32", "W 1.78 -2.08 1.28", "W 1.66 0.17 -2.52", "W -2.60 2.50 1.23", "W 2.86 2.56 -1.27"]}, "in_the_perfect_crystal": {"nearest_atoms": "14 W at 2.70–3.14 Å", "ang_off_its_site": 0.0, "host_atoms_that_moved_over_0.3_bonds": 0, "Lowdin_charge_e": 0.35, "moment_added_to_the_cell_muB": 0.0, "atoms": ["Cr 0.00 0.00 0.00", "W 2.70 0.00 0.00", "W -2.70 0.00 0.00", "W -0.90 2.21 1.28", "W 0.90 -2.20 -1.28", "W -0.90 -2.21 1.28", "W 0.90 2.21 -1.28", "W 0.90 0.00 2.55", "W -0.90 0.00 -2.55", "W 1.81 2.22 1.28", "W 1.81 -2.22 1.28", "W -1.81 -2.22 -1.28", "W -1.81 2.22 -1.28", "W -1.81 0.00 2.57", "W 1.81 0.00 -2.57"]}}, "run_times": ["PBEsol relaxation of the host alone in the dipole's cell, with a search for lower electronic states, in our DFT code (609 atoms): 160 s on one H200.", "a search of a defect's sites and shapes, with the learned potential PET-OMat, 2 runs (216 to 609 atoms): 59 to 135 s each on 16 vCPUs (AMD EPYC, Intel Xeon).", "PBEsol relaxation of the defect in the dipole's cell, with a search for lower electronic states, in our DFT code, 5 runs (609 atoms): 115 to 308 s each on one H100.", "PBEsol relaxation of the defect in the dipole's cell, with a search for lower electronic states, in our DFT code (609 atoms): 134 s on one H200.", "PBEsol single point of the host alone in the dipole's cell, on a finer mesh, in our DFT code (609 atoms): 91 s on one H200.", "PBEsol single point of the defect in the dipole's cell, on a finer mesh, in our DFT code, 2 runs (609 atoms): 90 to 104 s each on one H100.", "PBEsol single point of the defect in the dipole's cell, on a finer mesh, in our DFT code (609 atoms): 89 s on one H200.", "r²SCAN single point of the defect in the dipole's cell, with a search for lower electronic states, in our DFT code (609 atoms): 172 s on one H100.", "r²SCAN single point of the host alone in the dipole's cell, with a search for lower electronic states, in our DFT code (609 atoms): 192 s on one H200.", "RPBE single point of the defect in the dipole's cell, with a search for lower electronic states, in our DFT code (609 atoms): 95 s on one H100.", "RPBE single point of the host alone in the dipole's cell, with a search for lower electronic states, in our DFT code (609 atoms): 109 s on one H200.", "PBEsol relaxation of the host alone in the perfect supercell, with a search for lower electronic states, in our DFT code (216 atoms): 879 s on 8 vCPUs (AMD EPYC).", "PBEsol relaxation of the defect in the perfect supercell, with a search for lower electronic states, in our DFT code, which lacked memory, which ended unfinished: 1,549 s on 8 vCPUs (AMD EPYC).", "PBEsol relaxation of the defect in the perfect supercell, with a search for lower electronic states, in our DFT code (216 atoms): 606 s on 16 vCPUs (AMD EPYC).", "PBEsol single point of the host alone in the perfect supercell, on a finer mesh, in our DFT code (216 atoms): 26 s on one H200.", "PBEsol single point of the defect in the perfect supercell, on a finer mesh, in our DFT code (216 atoms): 28 s on one H200.", "r²SCAN single point of the defect in the perfect supercell, with a search for lower electronic states, in our DFT code (216 atoms): 1,973 s on 8 vCPUs (AMD EPYC).", "r²SCAN single point of the host alone in the perfect supercell, with a search for lower electronic states, in our DFT code (216 atoms): 1,447 s on 8 vCPUs (AMD EPYC).", "RPBE single point of the defect in the perfect supercell, with a search for lower electronic states, in our DFT code (216 atoms): 1,419 s on 8 vCPUs (AMD EPYC).", "RPBE single point of the host alone in the perfect supercell, with a search for lower electronic states, in our DFT code (216 atoms): 934 s on 8 vCPUs (AMD EPYC)."]}